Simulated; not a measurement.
{"formula": "Fr2TlSbBr6", "space_group": "Fm-3m", "property": "effective masses", "method": {"name": "r²SCAN+rVV10 without spin–orbit coupling or phonons, as the bare bands' conductivity masses, averaged over each edge's carriers at 300 K", "program": "The DFT code and BoltzTraP2 26.3.1"}, "notes": ["The distance to the next band is the least at one k-point, among the states within 0.1 eV of the edge.", "Spin–orbit coupling on its heavy atoms can change the masses markedly.", "The remaining notes are on the crystal's structure and ground state.", "Nearly all the compounds of Fr from which the hull is built are copies of like elements' compounds, so a missing competing phase is likelier than usual.", "Without spin–orbit coupling, the gap in r²SCAN+rVV10 of a halide of Tl or Pb is typically about 10% too narrow.", "With spin–orbit coupling a gap in r²SCAN+rVV10 is usually too narrow, so it needn't be nearer the real one than the gap without."], "caution": "Some of these results are doubtful; see the notes after them.", "structure": {"cell": {"a": 11.704}, "sites": [["Fr", "8c", 0.25, 0.25, 0.25], ["Tl", "4a", 0, 0, 0], ["Sb", "4b", 0.5, 0.5, 0.5], ["Br", "24e", 0.2621, 0, 0]], "relaxed_in": "r²SCAN+rVV10", "starting_structure": "a guess, made by putting other elements into another crystal's structure, with its cell estimated from like compounds, by learned potentials and a fit to DFT's volumes"}, "values": {"electron_mass_mₑ": 0.29, "electron_density_of_states_mass_mₑ": 0.93, "effective_density_of_conduction_states_at_300_K_per_cm3": 2.2e+19, "conduction_bottom_at": "Γ", "distance_to_the_next_conduction_band_eV": 0.0, "hole_mass_mₑ": 0.12, "hole_density_of_states_mass_mₑ": 0.11, "effective_density_of_valence_states_at_300_K_per_cm3": 9.3e+17, "valence_top_at": "Γ", "distance_to_the_next_valence_band_eV": 2.32}, "ground_state": {"method": "r²SCAN+rVV10", "program": "dft", "energy_above_hull_meV_per_atom": 29, "magnetic_order": "none"}, "notes_on_the_results": {"notes": ["Three bands meet at the conduction bottom, to within 5 meV."], "on_the_method": {"known_error": "Spin–orbit coupling takes much of this crystal's gap, so these masses can be far off, which our tests don't cover."}}, "run_times": {"this_property": ["r²SCAN+rVV10 single point with band energies (10 atoms, 3×3×3 k-mesh, bands at 10 k-points): 11 s on 4 vCPUs (AMD EPYC).", "r²SCAN+rVV10 single point with band energies, 5 runs (10 atoms, 3×3×3 k-mesh): from 14 s (bands at 48 k-points) to 60 s (bands at 320 k-points) on 16 vCPUs, summing to 2.3 min.", "BoltzTraP2, band interpolation and Boltzmann transport (10 atoms, 4 bands, 354 irreducible k-points): 5 s on 4 vCPUs (AMD EPYC).", "Together these used 37 vCPU-minutes."]}}